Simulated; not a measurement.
{"property": "energy of slip along a plane", "host": "GaP", "host_structure": "zinc-blende", "slip": "slip by 1/6[1 1 -2] on (1 1 1), in the glide set", "condition": "−3% of normal strain", "series": ["The slip by 1/6[1 1 -2] on (1 1 1), in the glide set in zinc-blende GaP, by normal strain"], "definition": "It's the generalised stacking-fault energy: the excess over the perfect crystal, for each unit of area, as the crystal above a plane slips on that below. Its highest value is the unstable fault energy, and isn't a dislocation's Peierls barrier. On the straight path the atoms and the cell relax only along the normal. No atom relaxes along the vector, and the plane keeps its smallest cell, so a lower route may exist. The strain lies along the normal, with the plane's lattice held. Every functional's energy is at r²SCAN's constant normal stress, and counts the work done against that, which is most of the strain's effect, so their agreement on it says little.", "method": "r²SCAN, with plane waves and PAW, in a leaning periodic cell of 14 atoms with no vacuum, and one slip plane in its 21 Å. The learned potential PET-MAD mapped 99 shifts, up to 0.8 Å to either side of the straight path, in the unstrained neutral crystal. It found no route over 4% lower, and r²SCAN's top fell by under 2% when it was shaken and freed sideways. The plane waves faded out smoothly about a cutoff of 360 eV, with Gaussian smearing of 0.05 eV, and energies are taken to zero width. It was relaxed on 7×7×1 (generalised) k-points, and its energy is on 12×12×1 (generalised). The DFT code's search for lower electronic states ran on each final structure, and included magnetic ones. HSE06, PBEsol and LDA repeated the highest points and the end as single points on r²SCAN's structures, at 300, 300 and 300 eV. The structures were scaled by 0.998 for PBEsol and 0.989 for LDA, which brings the pure host to that functional's own volume. HSE06 took the coarser mesh, and its energies add r²SCAN's change from that to the finer one. There is no spin–orbit coupling, and no vibration or temperature. Neighbours are listed out to 2.88 Å, or to 1.22 times the nearest one's distance if that is more.", "known_errors": "The energy of slip hasn't been checked against measurements. Cells half as long again moved six curves' tops by 0.3% on average. A search on a wider grid, with about four times the points, found no lower unbroken path for any of 20 curves drawn at random. The effect of strain or of carriers hasn't been checked against measurements.", "geometry_r2SCAN": {"vector_in_the_printed_cells_ang": [1.928, 1.113, 0.0], "its_length_ang": 2.226, "gap_between_the_atomic_planes_ang": 0.735}, "straight_path": {"highest_energy_mJ_per_m2": {"r2SCAN": 1582, "HSE06": 1594, "PBEsol": 1563, "LDA": 1631}, "agreement": "The methods agree on the sign. They span 68, or 4% of their mean size.", "its_share_of_the_vector": 0.5, "steepest_slope_r2SCAN_GPa": 23.31, "curve_r2SCAN": {"share_of_the_vector": [0.1, 0.2, 0.3, 0.4, 0.5, 0.6, 0.7, 0.8, 0.9, 1.0], "energy_mJ_per_m2": [252, 751, 1202, 1486, 1582, 1497, 1227, 794, 314, 69.8], "restoring_stress_GPa": [19.71, 22.8, 16.86, 8.48, 0.24, -7.93, -16.19, -21.92, -18.96, 0.0], "expansion_along_the_normal_ang": [0.04, 0.12, 0.18, 0.24, 0.25, 0.24, 0.21, 0.14, 0.08, 0.05], "gap_on_the_mesh_eV": [1.53, 0.98, 0.66, 0.54, 0.52, 0.55, 0.66, 0.91, 1.39, 1.78], "shortest_distance_across_the_plane_ang": ["P–Ga 2.26", "P–Ga 2.22", "P–Ga 2.20", "P–Ga 2.20", "P–Ga 2.19", "P–Ga 2.20", "P–Ga 2.20", "P–Ga 2.22", "P–Ga 2.27", "P–Ga 2.35"]}, "at_the_highest_point_r2SCAN": {"on_the_coarser_mesh_mJ_per_m2": 1606, "nearest_inequivalent_atoms": [{"element": "P", "height_ang": -3.55, "neighbours_ang": "1 Ga at 2.313, 3 Ga at 2.344", "bader_charge_e": -0.91}, {"element": "Ga", "height_ang": -2.81, "neighbours_ang": "1 P at 2.290, 3 P at 2.344", "bader_charge_e": 0.95}, {"element": "P", "height_ang": -0.52, "neighbours_ang": "2 Ga at 2.194, 1 Ga at 2.290", "bader_charge_e": -0.95}, {"element": "Ga", "height_ang": 0.52, "neighbours_ang": "2 P at 2.194, 1 P at 2.288", "bader_charge_e": 0.9}, {"element": "P", "height_ang": 2.81, "neighbours_ang": "1 Ga at 2.288, 3 Ga at 2.344", "bader_charge_e": -0.92}, {"element": "Ga", "height_ang": 3.55, "neighbours_ang": "1 P at 2.313, 3 P at 2.344", "bader_charge_e": 0.93}], "cell_ang": [[3.855, 0.0, 0.0], [1.928, 3.339, 0.0], [-0.964, 1.669, 21.627]], "atoms_ang": ["Ga 1.928 1.113 0.291", "P 1.928 1.113 2.604", "Ga 3.855 2.226 3.345", "P 3.855 2.226 5.658", "Ga 1.928 3.339 6.394", "P 1.928 3.339 8.685", "Ga 2.891 1.669 9.733", "P 2.891 1.669 12.022", "Ga 0.964 2.782 12.757", "P 0.964 2.782 15.070", "Ga 2.891 3.895 15.811", "P 2.891 3.895 18.124", "Ga 2.891 1.669 18.865", "P 2.891 1.669 21.177"]}}, "energy_at_the_straight_path's_end_mJ_per_m2": {"r2SCAN": 69.8, "HSE06": 54.2, "PBEsol": 58.8, "LDA": 62.2}, "perfect_crystal_r2SCAN": {"space_group": "F-43m (216)", "unstrained_cell_to_which_the_indices_refer": {"a_ang": 5.452, "b_ang": 5.452, "c_ang": 5.452, "alpha": 90.0, "beta": 90.0, "gamma": 90.0}, "bulk_modulus_at_fixed_shape_and_sites_GPa": 88, "unstrained_gap_eV": 1.85, "stress_xx_yy_zz_GPa_tension_positive": [-1.4, -1.4, -5.9], "atoms": [{"element": "Ga", "neighbours_ang": "1 P at 2.319, 3 P at 2.344", "bader_charge_e": 0.92}, {"element": "P", "neighbours_ang": "1 Ga at 2.319, 3 Ga at 2.344", "bader_charge_e": -0.92}]}, "run_times": ["r²SCAN relaxation of the perfect crystal, in the DFT code (2 atoms): 7 s on 8 vCPUs (AMD EPYC).", "a search of paths of slip on the learned potential PET-MAD (8 atoms): 19 s on 16 vCPUs (AMD EPYC).", "r²SCAN single points of the perfect crystal, in the DFT code (14 atoms): 67 s on 8 vCPUs (Intel Xeon).", "r²SCAN relaxations and single points along a slip, in the DFT code, 2 runs (14 atoms): 44 to 269 s each on 16 vCPUs (AMD EPYC, Intel Xeon).", "HSE06 single points on r²SCAN's structures, in the DFT code (14 atoms): 93 s on 16 vCPUs (Intel Xeon).", "PBEsol search for the perfect crystal's volume, in the DFT code (2 atoms): 5 s on 8 vCPUs (AMD EPYC).", "PBEsol single points on r²SCAN's structures, in the DFT code (14 atoms): 33 s on 16 vCPUs (Intel Xeon).", "LDA search for the perfect crystal's volume, in the DFT code (2 atoms): 5 s on 8 vCPUs (AMD EPYC).", "LDA single points on r²SCAN's structures, in the DFT code (14 atoms): 41 s on 16 vCPUs (Intel Xeon)."]}